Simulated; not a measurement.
{"series": "Selective deposition: Ru(EtCp)(dmpd) [(2,4-dimethylpentadienyl)(ethylcyclopentadienyl)ruthenium] on a layer of each inhibitor on bare Cu(111)", "what_changes": "the inhibitor", "about": "These values are gathered from the members' own records, and the series may have further members that aren't given here. A pair of members is compared in the methods that have both. The methods disagree on it if two put it in opposite orders, each by more than any stated margin, and it's otherwise too close to tell if one is within that margin. Signs are counted likewise. A percentage is null where the mean size is within the margin. Agreement between methods doesn't show that they're right.", "quantities": [{"quantity": "the whole precursor's adsorption energy on the full layer, in eV", "methods_and_checks": ["Plane-wave PAW DFT on slabs in the DFT code. Learned potentials proposed the structures, r²SCAN+rVV10 converged them, and any other method is a single point on those. Energies have no zero-point terms. Each member has the fastest of its searched reactions, by transition-state theory at 250 °C and 10 Pa, so the sort can change along the series. A product can fall back until its by-product leaves, or until a further step uses it up, which is assumed to take a second. An H atom that splits off an arriving molecule on a metal is assumed not to return. The layer is one packing in a small periodic cell, on an ideal slab, and a missing molecule repeats in every cell. A real layer has a range of gaps, and boundaries and dirt, and can spread aside to make room. A co-reactant can also change it, as by hydrolysing a silane's remaining ligands. So these numbers don't say whether a real film grows. No barrier in a layer has been checked against a measurement. Forty cases on layers were searched again, from another seed and with twice the effort. In r²SCAN+rVV10, 76 bound states moved by 0.06 eV on average (5% of the binding), and three were lower by 0.2 to 0.9 eV. 126 reactions' tops moved by 0.15 eV (13% of their mean distance from the gas's level): 12 were lower by 0.2 to 1.3 eV, and 14 higher by 0.2 to 1.0. So the fastest rate at 250 °C moved over a hundredfold on 17 of 75 faces. Both searches share their potentials and their rules for sites, and can miss the same path. These are calculated steps on ideal slabs, and no forecast of whether or where a film grows, even where the methods agree. A rule that we built on such steps called 22 of 50 published cases of selective deposition rightly (44%), where always saying “no selectivity” gets 25."], "members": [{"member": "Hacac [acetylacetone (enol)]", "r²SCAN+rVV10": -0.72, "rev-vdW-DF2": -0.56, "optB88-vdW": -0.81}, {"member": "hexyne [3-hexyne]", "r²SCAN+rVV10": -0.65, "rev-vdW-DF2": -0.57, "optB88-vdW": -0.83}]}, {"quantity": "the energy of the fastest reaction's top on the full layer, from the reactants, in eV"}, {"quantity": "the whole precursor's adsorption energy on the layer with one molecule missing, in eV", "methods_and_checks": ["Plane-wave PAW DFT on slabs in the DFT code. Learned potentials proposed the structures, r²SCAN+rVV10 converged them, and any other method is a single point on those. Energies have no zero-point terms. Each member has the fastest of its searched reactions, by transition-state theory at 250 °C and 10 Pa, so the sort can change along the series. A product can fall back until its by-product leaves, or until a further step uses it up, which is assumed to take a second. An H atom that splits off an arriving molecule on a metal is assumed not to return. The layer is one packing in a small periodic cell, on an ideal slab, and a missing molecule repeats in every cell. A real layer has a range of gaps, and boundaries and dirt, and can spread aside to make room. A co-reactant can also change it, as by hydrolysing a silane's remaining ligands. So these numbers don't say whether a real film grows. No barrier in a layer has been checked against a measurement. Forty cases on layers were searched again, from another seed and with twice the effort. In r²SCAN+rVV10, 76 bound states moved by 0.06 eV on average (5% of the binding), and three were lower by 0.2 to 0.9 eV. 126 reactions' tops moved by 0.15 eV (13% of their mean distance from the gas's level): 12 were lower by 0.2 to 1.3 eV, and 14 higher by 0.2 to 1.0. So the fastest rate at 250 °C moved over a hundredfold on 17 of 75 faces. Both searches share their potentials and their rules for sites, and can miss the same path. These are calculated steps on ideal slabs, and no forecast of whether or where a film grows, even where the methods agree. A rule that we built on such steps called 22 of 50 published cases of selective deposition rightly (44%), where always saying “no selectivity” gets 25."], "members": [{"member": "Hacac [acetylacetone (enol)]", "r²SCAN+rVV10": -1.15, "rev-vdW-DF2": -0.93, "optB88-vdW": -1.31}, {"member": "hexyne [3-hexyne]", "r²SCAN+rVV10": -0.95, "rev-vdW-DF2": -0.82, "optB88-vdW": -1.11}]}, {"quantity": "the energy of the fastest reaction's top on the layer with one molecule missing, from the reactants, in eV"}]}